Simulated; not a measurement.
{"series": "Thermal ALD from MoO2(acac)2 and CH3OH", "what_changes": "the film or its face", "about": "These values are gathered from the members' own records, and the series may have further members that aren't given here. A pair of members is compared in the methods that have both. The methods disagree on it if two put it in opposite orders, each by more than any stated margin, and it's otherwise too close to tell if one is within that margin. Signs are counted likewise. A percentage is null where the mean size is within the margin. Agreement between methods doesn't show that they're right.", "quantities": [{"quantity": "the lowest temperature at which one dose of the precursor by itself leaves a C atom a nm² in broken ligands, in K", "methods_and_checks": ["Our own mean-field simulations of thermal ALD on one face of the film, every 25 °C from 50 to 650 °C, with rate constants from plane-wave DFT: rev-vdW-DF2's structures and vibrations, and each functional's single points. Doses are 10 Pa of the precursor for 2 s and 100 Pa of each co-reactant for 10 s. optB88-vdW is close kin to rev-vdW-DF2, and RPBE has no dispersion, which can give a molecule a false barrier to landing. The model has only the film's own surface and buries free carbon only where a quantity says so, so it can miss the decomposition that ends a real window. It assumes that by-products never return, so that an uphill cycle can run, that a dose of Si or B limits itself, and that just one layer of a compound film can react in a cycle, and mixes freely. It also assumes that H and a co-reactant's own species don't crowd the precursor's, though in DFT's layers they do. Many windows rest on that, so a note gives rev-vdW-DF2's value with shared crowding where it differs. Each cycle has its own list of steps, whose choice can change a carbon-bearing precursor's growth hundreds of times, and decide whether there is any. A full layer can jam, since a step's products need their whole size in it, which can give a false lack of growth. Growth can be very sensitive to those sizes: making one residue 7% smaller cut one cycle's a hundredfold, and giving fragments that differ only in H their own sizes, in place of one, moved some onsets by over 200 K, in several functionals alike. Growth counts as the film's where it's near its composition, the precursor doesn't go on depositing with its residues, and no one foreign solid stays favoured, with over one atom a nm² of its foreign elements on the face, through all the doses (in unlimited growth, the precursor's) of the last cycle, or of most of the last ones where they swing. One usually is after some dose, so a real film may be impure. Growth doesn't count as self-limited where a longer dose of the precursor, or of a co-reactant with Al or Zn, was found to raise the deposit steeply, to several layers. All four functionals put every checked deposition from a halide, a carbonyl or RuO4 too far uphill, by about half of its enthalpy's mean size, so a lack of growth, or etching, may be false even where they agree. This model missed our pass mark against published processes (70% of each outcome right, and temperatures within 50 K, better than guessing their median and 75% in order). So did an earlier version, whose cases guided its changes. It ran at its own doses, on flat faces, and is fitted to no case, but wasn't built blind to any. Growth counted, self-limited or not, at any temperature that the paper tried, unless one foreign solid stayed favoured. The figures are rev-vdW-DF2's. Its new cases are too few for a pass. Of 6 processes that grew the metal, it grew it in 3, but all of those are just old cases with one more dose. In 6 that grew an oxide or a nitride, it grew no metal, but nothing else either. For 7 precursors, its temperatures of decomposition were a mean 219 K from the published ones (42% of the absolute temperature; +162 K with its sign), or 120 K (23%; +40 K) if their carbon can become graphite, against 85 K for guessing their median. Many of the published ones are only upper bounds, and one is disputed. On the old cases, which are no test of the changes, it grew the metal in 19 of the 24 that did (RPBE in 4, and rev-vdW-DF2 in 2 if every adsorbate crowds every other), and wrongly in 3 of the 11 that didn't. It was off by 78 K (16%; +58 K) in 18 lowest reported temperatures of growth, against 47 K for guessing, and by 267 K (50%; +255 K) in 8 of decomposition, or 126 K (24%; +37 K) with graphite, against 86 K. Temperatures outside 50 to 650 °C count as those ends, and without graphite 9 of the 15 precursors didn't decompose below 650 °C. Most of the processes that grew the metal burn the ligands of Ru, Rh or Ir, and none confirms the model's growth from a chloride, or of a silicide or an aluminide. The model also missed our pass mark on published processes for Co, Cu, Ni, Pt, W and four nitrides, with no silicide or aluminide among them. They were listed beforehand, but the model was then changed after runs on closely related cycles, and a few weren't calculated. In rev-vdW-DF2 it grew the metal in 13 of 15 that did (7 if every adsorbate crowds every other, and 4 in RPBE), though two of those were only a Cu precursor's own decomposition. The count stayed at 13 until more of nitrogen's steps were added, which made it 14, but that came after these results had been seen, so the gain is no test. It grew the metal in just 2 of 12 more that had been set aside as poorer tests. It grew a conducting nitride in 2 of 10 that did, and only from 450 °C. Of 28 that gave an oxide, another nitride or nothing, it wrongly grew the conductor in 11 (4 with that crowding), and nothing in 14. With O₂ or O₃ as the only co-reactant, all 12 processes of Co, Cu, Ni and W really gave oxides, but it gave the metal in 7. It was off by a mean 122 K (23% of the absolute temperature; +89 K with its sign) in 11 lowest reported temperatures of growth, most of all on the nitrides, against 79 K for guessing their median. In 11 temperatures of decomposition, many only bounds and none on Cu or Ni, it was off by 264 K (51%; +264 K), or 135 K (26%; +84 K) with graphite, against 66 K. Those figures count as 650 °C the 2 that didn't grow below that, and the 7 that didn't decompose (1 with graphite)."], "members": [{"member": "Mo(110)", "note": "Perhaps lower in rev-vdW-DF2, r²SCAN+rVV10, optB88-vdW and RPBE. The precursor's carbon has no sink in the model's main runs, so any that stays shuts the face, and limits the growth by assumption. A lack of deposition by the precursor alone, or a window's upper end, is therefore no sign that it's stable. In the other limit, if its carbon can also become graphite with no barrier, which may be too easy, the precursor alone first goes on depositing at 625 °C in rev-vdW-DF2. Only bare C atoms and chains become graphite, so any other fragments can jam the face, and delay that by over 100 K.", "rev-vdW-DF2": 323.0, "r²SCAN+rVV10": 323.0, "optB88-vdW": 323.0, "RPBE": 323.0}, {"member": "Mo(111)", "note": "Perhaps lower in rev-vdW-DF2, r²SCAN+rVV10, optB88-vdW and RPBE. As the precursor lands, a ligand already lets go of much of its hold on the metal, so its binding includes that, and its first barriers aren't those of the whole molecule. Whether a search finds such a form is partly chance, and can make similar precursors' binding differ by over 2 eV. The precursor's carbon has no sink in the model's main runs, so any that stays shuts the face, and limits the growth by assumption. A lack of deposition by the precursor alone, or a window's upper end, is therefore no sign that it's stable. In the other limit, if its carbon can also become graphite with no barrier, which may be too easy, the precursor alone first goes on depositing at 475 °C in rev-vdW-DF2. Only bare C atoms and chains become graphite, so any other fragments can jam the face, and delay that by over 100 K.", "rev-vdW-DF2": 323.0, "r²SCAN+rVV10": 323.0, "optB88-vdW": 323.0, "RPBE": 323.0}, {"member": "Mo(321)", "note": "Perhaps lower in rev-vdW-DF2, r²SCAN+rVV10, optB88-vdW and RPBE. In the model all sites are alike, and each fragment and top has the best place that was found, so on this face every site can act as the step's edge, and the terraces have no paths of their own. As the precursor lands, a ligand already lets go of much of its hold on the metal, so its binding includes that, and its first barriers aren't those of the whole molecule. Whether a search finds such a form is partly chance, and can make similar precursors' binding differ by over 2 eV. The precursor's carbon has no sink in the model's main runs, so any that stays shuts the face, and limits the growth by assumption. A lack of deposition by the precursor alone, or a window's upper end, is therefore no sign that it's stable. In the other limit, if its carbon can also become graphite with no barrier, which may be too easy, the precursor alone first goes on depositing at 500 °C in rev-vdW-DF2. Only bare C atoms and chains become graphite, so any other fragments can jam the face, and delay that by over 100 K. Near or below the simulated amounts of C*, DFT's layers rebuild the face or react, so their saturation is unsure, and a real face may go on reacting.", "rev-vdW-DF2": 323.0, "r²SCAN+rVV10": 323.0, "optB88-vdW": 323.0, "RPBE": 323.0}], "agreement": {"margin": 25.0, "all methods but RPBE": {"on_each_member's_sign": {"agree": 3, "disagree": 0}, "on_each_pair's_order": {"agree": 0, "disagree": 0, "too_close_to_tell": 3}}, "all methods": {"on_each_member's_sign": {"agree": 3, "disagree": 0}, "on_each_pair's_order": {"agree": 0, "disagree": 0, "too_close_to_tell": 3}}, "r²SCAN+rVV10 against rev-vdW-DF2": {"on_each_member's_sign": {"agree": 3, "disagree": 0}, "on_each_pair's_order": {"agree": 0, "disagree": 0, "too_close_to_tell": 3}, "mean_difference": 0.0, "mean_absolute_difference_as_percent_of_the_mean_size": 0.0, "mean_absolute_difference_in_changes_between_members_as_percent_of_their_mean_size": null}, "optB88-vdW against rev-vdW-DF2": {"on_each_member's_sign": {"agree": 3, "disagree": 0}, "on_each_pair's_order": {"agree": 0, "disagree": 0, "too_close_to_tell": 3}, "mean_difference": 0.0, "mean_absolute_difference_as_percent_of_the_mean_size": 0.0, "mean_absolute_difference_in_changes_between_members_as_percent_of_their_mean_size": null}, "RPBE against rev-vdW-DF2": {"on_each_member's_sign": {"agree": 3, "disagree": 0}, "on_each_pair's_order": {"agree": 0, "disagree": 0, "too_close_to_tell": 3}, "mean_difference": 0.0, "mean_absolute_difference_as_percent_of_the_mean_size": 0.0, "mean_absolute_difference_in_changes_between_members_as_percent_of_their_mean_size": null}}}, {"quantity": "the lowest temperature at which the precursor by itself goes on depositing if its carbon can also become graphite with no barrier, in K", "methods_and_checks": ["Our own mean-field simulations of thermal ALD on one face of the film, every 25 °C from 50 to 650 °C, with rate constants from plane-wave DFT: rev-vdW-DF2's structures and vibrations, and each functional's single points. Doses are 10 Pa of the precursor for 2 s and 100 Pa of each co-reactant for 10 s. optB88-vdW is close kin to rev-vdW-DF2, and RPBE has no dispersion, which can give a molecule a false barrier to landing. The model has only the film's own surface and buries free carbon only where a quantity says so, so it can miss the decomposition that ends a real window. It assumes that by-products never return, so that an uphill cycle can run, that a dose of Si or B limits itself, and that just one layer of a compound film can react in a cycle, and mixes freely. It also assumes that H and a co-reactant's own species don't crowd the precursor's, though in DFT's layers they do. Many windows rest on that, so a note gives rev-vdW-DF2's value with shared crowding where it differs. Each cycle has its own list of steps, whose choice can change a carbon-bearing precursor's growth hundreds of times, and decide whether there is any. A full layer can jam, since a step's products need their whole size in it, which can give a false lack of growth. Growth can be very sensitive to those sizes: making one residue 7% smaller cut one cycle's a hundredfold, and giving fragments that differ only in H their own sizes, in place of one, moved some onsets by over 200 K, in several functionals alike. Growth counts as the film's where it's near its composition, the precursor doesn't go on depositing with its residues, and no one foreign solid stays favoured, with over one atom a nm² of its foreign elements on the face, through all the doses (in unlimited growth, the precursor's) of the last cycle, or of most of the last ones where they swing. One usually is after some dose, so a real film may be impure. Growth doesn't count as self-limited where a longer dose of the precursor, or of a co-reactant with Al or Zn, was found to raise the deposit steeply, to several layers. All four functionals put every checked deposition from a halide, a carbonyl or RuO4 too far uphill, by about half of its enthalpy's mean size, so a lack of growth, or etching, may be false even where they agree. This model missed our pass mark against published processes (70% of each outcome right, and temperatures within 50 K, better than guessing their median and 75% in order). So did an earlier version, whose cases guided its changes. It ran at its own doses, on flat faces, and is fitted to no case, but wasn't built blind to any. Growth counted, self-limited or not, at any temperature that the paper tried, unless one foreign solid stayed favoured. The figures are rev-vdW-DF2's. Its new cases are too few for a pass. Of 6 processes that grew the metal, it grew it in 3, but all of those are just old cases with one more dose. In 6 that grew an oxide or a nitride, it grew no metal, but nothing else either. For 7 precursors, its temperatures of decomposition were a mean 219 K from the published ones (42% of the absolute temperature; +162 K with its sign), or 120 K (23%; +40 K) if their carbon can become graphite, against 85 K for guessing their median. Many of the published ones are only upper bounds, and one is disputed. On the old cases, which are no test of the changes, it grew the metal in 19 of the 24 that did (RPBE in 4, and rev-vdW-DF2 in 2 if every adsorbate crowds every other), and wrongly in 3 of the 11 that didn't. It was off by 78 K (16%; +58 K) in 18 lowest reported temperatures of growth, against 47 K for guessing, and by 267 K (50%; +255 K) in 8 of decomposition, or 126 K (24%; +37 K) with graphite, against 86 K. Temperatures outside 50 to 650 °C count as those ends, and without graphite 9 of the 15 precursors didn't decompose below 650 °C. Most of the processes that grew the metal burn the ligands of Ru, Rh or Ir, and none confirms the model's growth from a chloride, or of a silicide or an aluminide. The model also missed our pass mark on published processes for Co, Cu, Ni, Pt, W and four nitrides, with no silicide or aluminide among them. They were listed beforehand, but the model was then changed after runs on closely related cycles, and a few weren't calculated. In rev-vdW-DF2 it grew the metal in 13 of 15 that did (7 if every adsorbate crowds every other, and 4 in RPBE), though two of those were only a Cu precursor's own decomposition. The count stayed at 13 until more of nitrogen's steps were added, which made it 14, but that came after these results had been seen, so the gain is no test. It grew the metal in just 2 of 12 more that had been set aside as poorer tests. It grew a conducting nitride in 2 of 10 that did, and only from 450 °C. Of 28 that gave an oxide, another nitride or nothing, it wrongly grew the conductor in 11 (4 with that crowding), and nothing in 14. With O₂ or O₃ as the only co-reactant, all 12 processes of Co, Cu, Ni and W really gave oxides, but it gave the metal in 7. It was off by a mean 122 K (23% of the absolute temperature; +89 K with its sign) in 11 lowest reported temperatures of growth, most of all on the nitrides, against 79 K for guessing their median. In 11 temperatures of decomposition, many only bounds and none on Cu or Ni, it was off by 264 K (51%; +264 K), or 135 K (26%; +84 K) with graphite, against 66 K. Those figures count as 650 °C the 2 that didn't grow below that, and the 7 that didn't decompose (1 with graphite)."], "members": [{"member": "Mo(110)", "note": "No temperature can be given in r²SCAN+rVV10 and RPBE. The precursor's carbon has no sink in the model's main runs, so any that stays shuts the face, and limits the growth by assumption. A lack of deposition by the precursor alone, or a window's upper end, is therefore no sign that it's stable. In the other limit, if its carbon can also become graphite with no barrier, which may be too easy, the precursor alone first goes on depositing at 625 °C in rev-vdW-DF2. Only bare C atoms and chains become graphite, so any other fragments can jam the face, and delay that by over 100 K.", "rev-vdW-DF2": 898.0, "optB88-vdW": 898.0}, {"member": "Mo(111)", "note": "As the precursor lands, a ligand already lets go of much of its hold on the metal, so its binding includes that, and its first barriers aren't those of the whole molecule. Whether a search finds such a form is partly chance, and can make similar precursors' binding differ by over 2 eV. The precursor's carbon has no sink in the model's main runs, so any that stays shuts the face, and limits the growth by assumption. A lack of deposition by the precursor alone, or a window's upper end, is therefore no sign that it's stable. In the other limit, if its carbon can also become graphite with no barrier, which may be too easy, the precursor alone first goes on depositing at 475 °C in rev-vdW-DF2. Only bare C atoms and chains become graphite, so any other fragments can jam the face, and delay that by over 100 K.", "rev-vdW-DF2": 748.0, "r²SCAN+rVV10": 773.0, "optB88-vdW": 548.0, "RPBE": 623.0}, {"member": "Mo(321)", "note": "In the model all sites are alike, and each fragment and top has the best place that was found, so on this face every site can act as the step's edge, and the terraces have no paths of their own. As the precursor lands, a ligand already lets go of much of its hold on the metal, so its binding includes that, and its first barriers aren't those of the whole molecule. Whether a search finds such a form is partly chance, and can make similar precursors' binding differ by over 2 eV. The precursor's carbon has no sink in the model's main runs, so any that stays shuts the face, and limits the growth by assumption. A lack of deposition by the precursor alone, or a window's upper end, is therefore no sign that it's stable. In the other limit, if its carbon can also become graphite with no barrier, which may be too easy, the precursor alone first goes on depositing at 500 °C in rev-vdW-DF2. Only bare C atoms and chains become graphite, so any other fragments can jam the face, and delay that by over 100 K. Near or below the simulated amounts of C*, DFT's layers rebuild the face or react, so their saturation is unsure, and a real face may go on reacting.", "rev-vdW-DF2": 773.0, "r²SCAN+rVV10": 823.0, "optB88-vdW": 773.0, "RPBE": 698.0}], "agreement": {"margin": 25.0, "all methods but RPBE": {"on_each_member's_sign": {"agree": 3, "disagree": 0}, "on_each_pair's_order": {"agree": 2, "disagree": 0, "too_close_to_tell": 1}}, "all methods": {"on_each_member's_sign": {"agree": 3, "disagree": 0}, "on_each_pair's_order": {"agree": 2, "disagree": 0, "too_close_to_tell": 1}}, "optB88-vdW against rev-vdW-DF2": {"on_each_member's_sign": {"agree": 3, "disagree": 0}, "on_each_pair's_order": {"agree": 2, "disagree": 0, "too_close_to_tell": 1}, "mean_difference": -66.7, "mean_absolute_difference_as_percent_of_the_mean_size": 8.3, "mean_absolute_difference_in_changes_between_members_as_percent_of_their_mean_size": 133.3}, "r²SCAN+rVV10 against rev-vdW-DF2": {"on_each_member's_sign": {"agree": 2, "disagree": 0}, "on_each_pair's_order": {"agree": 0, "disagree": 0, "too_close_to_tell": 1}, "mean_difference": 37.5, "mean_absolute_difference_as_percent_of_the_mean_size": 4.9, "mean_absolute_difference_in_changes_between_members_as_percent_of_their_mean_size": null}, "RPBE against rev-vdW-DF2": {"on_each_member's_sign": {"agree": 2, "disagree": 0}, "on_each_pair's_order": {"agree": 0, "disagree": 0, "too_close_to_tell": 1}, "mean_difference": -100.0, "mean_absolute_difference_as_percent_of_the_mean_size": 13.1, "mean_absolute_difference_in_changes_between_members_as_percent_of_their_mean_size": null}}}, {"quantity": "the width of the film's window of self-limited growth up to 400 °C, in K (25 for each temperature in it)", "methods_and_checks": ["Our own mean-field simulations of thermal ALD on one face of the film, every 25 °C from 50 to 650 °C, with rate constants from plane-wave DFT: rev-vdW-DF2's structures and vibrations, and each functional's single points. Doses are 10 Pa of the precursor for 2 s and 100 Pa of each co-reactant for 10 s. optB88-vdW is close kin to rev-vdW-DF2, and RPBE has no dispersion, which can give a molecule a false barrier to landing. The model has only the film's own surface and buries free carbon only where a quantity says so, so it can miss the decomposition that ends a real window. It assumes that by-products never return, so that an uphill cycle can run, that a dose of Si or B limits itself, and that just one layer of a compound film can react in a cycle, and mixes freely. It also assumes that H and a co-reactant's own species don't crowd the precursor's, though in DFT's layers they do. Many windows rest on that, so a note gives rev-vdW-DF2's value with shared crowding where it differs. Each cycle has its own list of steps, whose choice can change a carbon-bearing precursor's growth hundreds of times, and decide whether there is any. A full layer can jam, since a step's products need their whole size in it, which can give a false lack of growth. Growth can be very sensitive to those sizes: making one residue 7% smaller cut one cycle's a hundredfold, and giving fragments that differ only in H their own sizes, in place of one, moved some onsets by over 200 K, in several functionals alike. Growth counts as the film's where it's near its composition, the precursor doesn't go on depositing with its residues, and no one foreign solid stays favoured, with over one atom a nm² of its foreign elements on the face, through all the doses (in unlimited growth, the precursor's) of the last cycle, or of most of the last ones where they swing. One usually is after some dose, so a real film may be impure. Growth doesn't count as self-limited where a longer dose of the precursor, or of a co-reactant with Al or Zn, was found to raise the deposit steeply, to several layers. All four functionals put every checked deposition from a halide, a carbonyl or RuO4 too far uphill, by about half of its enthalpy's mean size, so a lack of growth, or etching, may be false even where they agree. This model missed our pass mark against published processes (70% of each outcome right, and temperatures within 50 K, better than guessing their median and 75% in order). So did an earlier version, whose cases guided its changes. It ran at its own doses, on flat faces, and is fitted to no case, but wasn't built blind to any. Growth counted, self-limited or not, at any temperature that the paper tried, unless one foreign solid stayed favoured. The figures are rev-vdW-DF2's. Its new cases are too few for a pass. Of 6 processes that grew the metal, it grew it in 3, but all of those are just old cases with one more dose. In 6 that grew an oxide or a nitride, it grew no metal, but nothing else either. For 7 precursors, its temperatures of decomposition were a mean 219 K from the published ones (42% of the absolute temperature; +162 K with its sign), or 120 K (23%; +40 K) if their carbon can become graphite, against 85 K for guessing their median. Many of the published ones are only upper bounds, and one is disputed. On the old cases, which are no test of the changes, it grew the metal in 19 of the 24 that did (RPBE in 4, and rev-vdW-DF2 in 2 if every adsorbate crowds every other), and wrongly in 3 of the 11 that didn't. It was off by 78 K (16%; +58 K) in 18 lowest reported temperatures of growth, against 47 K for guessing, and by 267 K (50%; +255 K) in 8 of decomposition, or 126 K (24%; +37 K) with graphite, against 86 K. Temperatures outside 50 to 650 °C count as those ends, and without graphite 9 of the 15 precursors didn't decompose below 650 °C. Most of the processes that grew the metal burn the ligands of Ru, Rh or Ir, and none confirms the model's growth from a chloride, or of a silicide or an aluminide. The model also missed our pass mark on published processes for Co, Cu, Ni, Pt, W and four nitrides, with no silicide or aluminide among them. They were listed beforehand, but the model was then changed after runs on closely related cycles, and a few weren't calculated. In rev-vdW-DF2 it grew the metal in 13 of 15 that did (7 if every adsorbate crowds every other, and 4 in RPBE), though two of those were only a Cu precursor's own decomposition. The count stayed at 13 until more of nitrogen's steps were added, which made it 14, but that came after these results had been seen, so the gain is no test. It grew the metal in just 2 of 12 more that had been set aside as poorer tests. It grew a conducting nitride in 2 of 10 that did, and only from 450 °C. Of 28 that gave an oxide, another nitride or nothing, it wrongly grew the conductor in 11 (4 with that crowding), and nothing in 14. With O₂ or O₃ as the only co-reactant, all 12 processes of Co, Cu, Ni and W really gave oxides, but it gave the metal in 7. It was off by a mean 122 K (23% of the absolute temperature; +89 K with its sign) in 11 lowest reported temperatures of growth, most of all on the nitrides, against 79 K for guessing their median. In 11 temperatures of decomposition, many only bounds and none on Cu or Ni, it was off by 264 K (51%; +264 K), or 135 K (26%; +84 K) with graphite, against 66 K. Those figures count as 650 °C the 2 that didn't grow below that, and the 7 that didn't decompose (1 with graphite)."], "members": [{"member": "Mo(110)", "note": "The precursor's carbon has no sink in the model's main runs, so any that stays shuts the face, and limits the growth by assumption. A lack of deposition by the precursor alone, or a window's upper end, is therefore no sign that it's stable. In the other limit, if its carbon can also become graphite with no barrier, which may be too easy, the precursor alone first goes on depositing at 625 °C in rev-vdW-DF2. Only bare C atoms and chains become graphite, so any other fragments can jam the face, and delay that by over 100 K.", "rev-vdW-DF2": 0.0, "r²SCAN+rVV10": 0.0, "optB88-vdW": 0.0, "RPBE": 0.0}, {"member": "Mo(111)", "note": "As the precursor lands, a ligand already lets go of much of its hold on the metal, so its binding includes that, and its first barriers aren't those of the whole molecule. Whether a search finds such a form is partly chance, and can make similar precursors' binding differ by over 2 eV. The precursor's carbon has no sink in the model's main runs, so any that stays shuts the face, and limits the growth by assumption. A lack of deposition by the precursor alone, or a window's upper end, is therefore no sign that it's stable. In the other limit, if its carbon can also become graphite with no barrier, which may be too easy, the precursor alone first goes on depositing at 475 °C in rev-vdW-DF2. Only bare C atoms and chains become graphite, so any other fragments can jam the face, and delay that by over 100 K.", "rev-vdW-DF2": 0.0, "r²SCAN+rVV10": 0.0, "optB88-vdW": 0.0, "RPBE": 0.0}, {"member": "Mo(321)", "note": "In the model all sites are alike, and each fragment and top has the best place that was found, so on this face every site can act as the step's edge, and the terraces have no paths of their own. As the precursor lands, a ligand already lets go of much of its hold on the metal, so its binding includes that, and its first barriers aren't those of the whole molecule. Whether a search finds such a form is partly chance, and can make similar precursors' binding differ by over 2 eV. The precursor's carbon has no sink in the model's main runs, so any that stays shuts the face, and limits the growth by assumption. A lack of deposition by the precursor alone, or a window's upper end, is therefore no sign that it's stable. In the other limit, if its carbon can also become graphite with no barrier, which may be too easy, the precursor alone first goes on depositing at 500 °C in rev-vdW-DF2. Only bare C atoms and chains become graphite, so any other fragments can jam the face, and delay that by over 100 K. Near or below the simulated amounts of C*, DFT's layers rebuild the face or react, so their saturation is unsure, and a real face may go on reacting.", "rev-vdW-DF2": 0.0, "r²SCAN+rVV10": 0.0, "optB88-vdW": 0.0, "RPBE": 0.0}], "agreement": {"margin": 25.0, "all methods but RPBE": {"on_each_member's_sign": {"agree": 0, "disagree": 0, "too_close_to_tell": 3}, "on_each_pair's_order": {"agree": 0, "disagree": 0, "too_close_to_tell": 3}}, "all methods": {"on_each_member's_sign": {"agree": 0, "disagree": 0, "too_close_to_tell": 3}, "on_each_pair's_order": {"agree": 0, "disagree": 0, "too_close_to_tell": 3}}, "r²SCAN+rVV10 against rev-vdW-DF2": {"on_each_member's_sign": {"agree": 0, "disagree": 0, "too_close_to_tell": 3}, "on_each_pair's_order": {"agree": 0, "disagree": 0, "too_close_to_tell": 3}, "mean_difference": 0.0, "mean_absolute_difference_as_percent_of_the_mean_size": null, "mean_absolute_difference_in_changes_between_members_as_percent_of_their_mean_size": null}, "optB88-vdW against rev-vdW-DF2": {"on_each_member's_sign": {"agree": 0, "disagree": 0, "too_close_to_tell": 3}, "on_each_pair's_order": {"agree": 0, "disagree": 0, "too_close_to_tell": 3}, "mean_difference": 0.0, "mean_absolute_difference_as_percent_of_the_mean_size": null, "mean_absolute_difference_in_changes_between_members_as_percent_of_their_mean_size": null}, "RPBE against rev-vdW-DF2": {"on_each_member's_sign": {"agree": 0, "disagree": 0, "too_close_to_tell": 3}, "on_each_pair's_order": {"agree": 0, "disagree": 0, "too_close_to_tell": 3}, "mean_difference": 0.0, "mean_absolute_difference_as_percent_of_the_mean_size": null, "mean_absolute_difference_in_changes_between_members_as_percent_of_their_mean_size": null}}}]}